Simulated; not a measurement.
{"series": "Reactions of Ir(Me-amd)(CO)2 in the gas: oxidative addition", "what_changes": "the other molecule", "about": "These values are gathered from the members' own records, and the series may have further members that aren't given here. A pair of members is compared in the methods that have both. The methods disagree on it if two put it in opposite orders, each by more than any stated margin, and it's otherwise too close to tell if one is within that margin. Signs are counted likewise. A percentage is null where the mean size is within the margin. Agreement between methods doesn't show that they're right.", "quantities": [{"quantity": "the reaction's enthalpy at 298 K, in kJ/mol", "methods_and_checks": ["Single points in def2-TZVPD in PySCF, on ωB97X-D3(BJ) structures (or in a few cases ωB97X-V's) that the learned potential OrbMol-v2 proposed, with harmonic thermal terms. Each is one reaction of free molecules in the gas, which was listed by rule, and the pair may react faster in another way. Against measurements on small molecules, ωB97M-V missed three of our five marks. Its reaction enthalpies are off by 7 kJ/mol on average (8%) in 27 cases with no transition metal, which passed, and by 20 (24%) in 14 with one, which missed. Its 16 rates of abstraction are off threefold on average, which passed. Its 12 other rates are off twentyfold, and their changes between like cases by 106%, which missed. The worst are its only two of transition metals: Ti(NMe2)4 with NH3 is ten million times too slow, for no known reason, and Fe(CO)4 with H2, which changes spin, 20,000 times too fast. Its 20 activation energies are off by 7 kJ/mol (42%), which missed. In that order CCSD(T), which lacks that Ti case, is off by 6%, 16%, elevenfold, eightfold and 21%. Four more cases have no calculated rate. Nearly all the rates are of silanes and germanes, and none is of Mo, W, Ru, Rh or Ir, nor of an exchange between centres, a silylation, an addition to an oxo or a transfer of O."], "members": [{"member": "Ir(Me-amd)(CO)2 + CH3CH2I → Ir(Me-amd)(C2H5)I(CO)2 (Me-amd is N,N'-dimethylacetamidinate, C4H9N2)", "note": "Its own record has doubts.", "ωB97M-V": -104.7, "PW6B95-D3(BJ)": -90.5, "PBE0-D3(BJ)": -100.6, "r²SCAN-D4": -102.3}, {"member": "Ir(Me-amd)(CO)2 + CH3OH → IrH(Me-amd)(CH3O)(CO)2 (Me-amd is N,N'-dimethylacetamidinate, C4H9N2)", "note": "Its own record has doubts.", "ωB97M-V": 11.6, "PW6B95-D3(BJ)": 26.6, "PBE0-D3(BJ)": 19.8, "r²SCAN-D4": -2.1}, {"member": "Ir(Me-amd)(CO)2 + CH4 → IrH(Me-amd)(CH3)(CO)2 (Me-amd is N,N'-dimethylacetamidinate, C4H9N2)", "note": "Its own record has doubts.", "ωB97M-V": 36.4, "PW6B95-D3(BJ)": 56.1, "PBE0-D3(BJ)": 43.0, "r²SCAN-D4": 40.3}, {"member": "Ir(Me-amd)(CO)2 + H2 → IrH2(Me-amd)(CO)2 (Me-amd is N,N'-dimethylacetamidinate, C4H9N2)", "note": "Its own record has doubts.", "ωB97M-V": -28.7, "PW6B95-D3(BJ)": -8.9, "PBE0-D3(BJ)": -21.9, "r²SCAN-D4": -20.7}, {"member": "Ir(Me-amd)(CO)2 + H2O → IrH(Me-amd)(OH)(CO)2 (Me-amd is N,N'-dimethylacetamidinate, C4H9N2)", "note": "Its own record has doubts.", "ωB97M-V": 18.5, "PW6B95-D3(BJ)": 33.3, "PBE0-D3(BJ)": 27.1, "r²SCAN-D4": 6.3}, {"member": "Ir(Me-amd)(CO)2 + HCl → IrH(Me-amd)Cl(CO)2 (Me-amd is N,N'-dimethylacetamidinate, C4H9N2)", "note": "Its own record has doubts.", "ωB97M-V": -80.1, "PW6B95-D3(BJ)": -64.5, "PBE0-D3(BJ)": -72.2, "r²SCAN-D4": -79.8}, {"member": "Ir(Me-amd)(CO)2 + HI → IrH(Me-amd)I(CO)2 (Me-amd is N,N'-dimethylacetamidinate, C4H9N2)", "note": "Its own record has doubts.", "ωB97M-V": -116.9, "PW6B95-D3(BJ)": -103.8, "PBE0-D3(BJ)": -113.8, "r²SCAN-D4": -112.3}, {"member": "Ir(Me-amd)(CO)2 + N2H4 → Ir(Me-amd)(NH2)2(CO)2 (Me-amd is N,N'-dimethylacetamidinate, C4H9N2)", "note": "Its own record has doubts.", "ωB97M-V": -52.5, "PW6B95-D3(BJ)": -38.3, "PBE0-D3(BJ)": -44.1, "r²SCAN-D4": -71.2}, {"member": "Ir(Me-amd)(CO)2 + NH3 → IrH(Me-amd)(NH2)(CO)2 (Me-amd is N,N'-dimethylacetamidinate, C4H9N2)", "note": "Its own record has doubts.", "ωB97M-V": 37.0, "PW6B95-D3(BJ)": 53.0, "PBE0-D3(BJ)": 43.1, "r²SCAN-D4": 30.2}, {"member": "Ir(Me-amd)(CO)2 + Si2H6 → Ir(Me-amd)(SiH3)2(CO)2 (Me-amd is N,N'-dimethylacetamidinate, C4H9N2)", "note": "Its own record has doubts.", "ωB97M-V": -112.7, "PW6B95-D3(BJ)": -91.3, "PBE0-D3(BJ)": -98.7, "r²SCAN-D4": -92.5}, {"member": "Ir(Me-amd)(CO)2 + SiH2Cl2 → Ir(Me-amd)(SiH2Cl)Cl(CO)2 (Me-amd is N,N'-dimethylacetamidinate, C4H9N2)", "note": "Its own record has doubts.", "ωB97M-V": -48.6, "PW6B95-D3(BJ)": -33.8, "PBE0-D3(BJ)": -44.3, "r²SCAN-D4": -42.3}, {"member": "Ir(Me-amd)(CO)2 + SiH2Cl2 → IrH(Me-amd)(SiHCl2)(CO)2 (Me-amd is N,N'-dimethylacetamidinate, C4H9N2)", "note": "Its own record has doubts.", "ωB97M-V": -92.7, "PW6B95-D3(BJ)": -72.8, "PBE0-D3(BJ)": -84.2, "r²SCAN-D4": -77.1}, {"member": "Ir(Me-amd)(CO)2 + SiH4 → IrH(Me-amd)(SiH3)(CO)2 (Me-amd is N,N'-dimethylacetamidinate, C4H9N2)", "note": "Its own record has doubts.", "ωB97M-V": -61.2, "PW6B95-D3(BJ)": -43.5, "PBE0-D3(BJ)": -57.7, "r²SCAN-D4": -55.4}], "agreement": {"margin": 4.0, "all methods": {"on_each_member's_sign": {"agree": 12, "disagree": 0, "too_close_to_tell": 1}, "on_each_pair's_order": {"agree": 73, "disagree": 2, "too_close_to_tell": 3}}, "PW6B95-D3(BJ) against ωB97M-V": {"on_each_member's_sign": {"agree": 13, "disagree": 0}, "on_each_pair's_order": {"agree": 75, "disagree": 0, "too_close_to_tell": 3}, "mean_difference": 16.6, "mean_absolute_difference_as_percent_of_the_mean_size": 27.0, "mean_absolute_difference_in_changes_between_members_as_percent_of_their_mean_size": 4.7}, "PBE0-D3(BJ) against ωB97M-V": {"on_each_member's_sign": {"agree": 13, "disagree": 0}, "on_each_pair's_order": {"agree": 75, "disagree": 0, "too_close_to_tell": 3}, "mean_difference": 6.93, "mean_absolute_difference_as_percent_of_the_mean_size": 11.2, "mean_absolute_difference_in_changes_between_members_as_percent_of_their_mean_size": 4.9}, "r²SCAN-D4 against ωB97M-V": {"on_each_member's_sign": {"agree": 12, "disagree": 0, "too_close_to_tell": 1}, "on_each_pair's_order": {"agree": 73, "disagree": 2, "too_close_to_tell": 3}, "mean_difference": 1.21, "mean_absolute_difference_as_percent_of_the_mean_size": 14.8, "mean_absolute_difference_in_changes_between_members_as_percent_of_their_mean_size": 19.8}}}, {"quantity": "the enthalpy of the fastest path's highest saddle over the free reactants at 298 K, in kJ/mol", "methods_and_checks": ["Single points in def2-TZVPD in PySCF, on ωB97X-D3(BJ) structures (or in a few cases ωB97X-V's) that the learned potential OrbMol-v2 proposed, with harmonic thermal terms. Each is one reaction of free molecules in the gas, which was listed by rule, and the pair may react faster in another way. Against measurements on small molecules, ωB97M-V missed three of our five marks. Its reaction enthalpies are off by 7 kJ/mol on average (8%) in 27 cases with no transition metal, which passed, and by 20 (24%) in 14 with one, which missed. Its 16 rates of abstraction are off threefold on average, which passed. Its 12 other rates are off twentyfold, and their changes between like cases by 106%, which missed. The worst are its only two of transition metals: Ti(NMe2)4 with NH3 is ten million times too slow, for no known reason, and Fe(CO)4 with H2, which changes spin, 20,000 times too fast. Its 20 activation energies are off by 7 kJ/mol (42%), which missed. In that order CCSD(T), which lacks that Ti case, is off by 6%, 16%, elevenfold, eightfold and 21%. Four more cases have no calculated rate. Nearly all the rates are of silanes and germanes, and none is of Mo, W, Ru, Rh or Ir, nor of an exchange between centres, a silylation, an addition to an oxo or a transfer of O."], "members": [{"member": "Ir(Me-amd)(CO)2 + CH3CH2I → Ir(Me-amd)(C2H5)I(CO)2 (Me-amd is N,N'-dimethylacetamidinate, C4H9N2)", "note": "Its own record has doubts.", "ωB97M-V": 163.0, "PW6B95-D3(BJ)": 152.4, "PBE0-D3(BJ)": 149.0, "r²SCAN-D4": 137.2}, {"member": "Ir(Me-amd)(CO)2 + CH3OH → IrH(Me-amd)(CH3O)(CO)2 (Me-amd is N,N'-dimethylacetamidinate, C4H9N2)", "note": "Its own record has doubts.", "ωB97M-V": 150.2, "PW6B95-D3(BJ)": 158.3, "PBE0-D3(BJ)": 147.1, "r²SCAN-D4": 121.4}, {"member": "Ir(Me-amd)(CO)2 + CH4 → IrH(Me-amd)(CH3)(CO)2 (Me-amd is N,N'-dimethylacetamidinate, C4H9N2)", "note": "Its own record has doubts.", "ωB97M-V": 147.4, "PW6B95-D3(BJ)": 160.3, "PBE0-D3(BJ)": 144.2, "r²SCAN-D4": 140.3}, {"member": "Ir(Me-amd)(CO)2 + H2 → IrH2(Me-amd)(CO)2 (Me-amd is N,N'-dimethylacetamidinate, C4H9N2)", "note": "Its own record has doubts.", "ωB97M-V": 71.8, "PW6B95-D3(BJ)": 83.2, "PBE0-D3(BJ)": 70.0, "r²SCAN-D4": 72.2}, {"member": "Ir(Me-amd)(CO)2 + H2O → IrH(Me-amd)(OH)(CO)2 (Me-amd is N,N'-dimethylacetamidinate, C4H9N2)", "note": "Its own record has doubts.", "ωB97M-V": 154.0, "PW6B95-D3(BJ)": 160.4, "PBE0-D3(BJ)": 150.2, "r²SCAN-D4": 127.5}, {"member": "Ir(Me-amd)(CO)2 + HCl → IrH(Me-amd)Cl(CO)2 (Me-amd is N,N'-dimethylacetamidinate, C4H9N2)", "note": "Its own record has doubts.", "ωB97M-V": 47.9, "PW6B95-D3(BJ)": 50.3, "PBE0-D3(BJ)": 39.0, "r²SCAN-D4": 23.0}, {"member": "Ir(Me-amd)(CO)2 + HI → IrH(Me-amd)I(CO)2 (Me-amd is N,N'-dimethylacetamidinate, C4H9N2)", "note": "Its own record has doubts.", "ωB97M-V": -2.5, "PW6B95-D3(BJ)": -6.9, "PBE0-D3(BJ)": -19.6, "r²SCAN-D4": -27.5}, {"member": "Ir(Me-amd)(CO)2 + N2H4 → Ir(Me-amd)(NH2)2(CO)2 (Me-amd is N,N'-dimethylacetamidinate, C4H9N2)", "note": "Its own record has doubts.", "ωB97M-V": 201.4, "PW6B95-D3(BJ)": 195.0, "PBE0-D3(BJ)": 190.1, "r²SCAN-D4": 152.4}, {"member": "Ir(Me-amd)(CO)2 + NH3 → IrH(Me-amd)(NH2)(CO)2 (Me-amd is N,N'-dimethylacetamidinate, C4H9N2)", "note": "Its own record has doubts.", "ωB97M-V": 147.6, "PW6B95-D3(BJ)": 155.4, "PBE0-D3(BJ)": 142.1, "r²SCAN-D4": 127.9}, {"member": "Ir(Me-amd)(CO)2 + Si2H6 → Ir(Me-amd)(SiH3)2(CO)2 (Me-amd is N,N'-dimethylacetamidinate, C4H9N2)", "note": "Its own record has doubts.", "ωB97M-V": 37.5, "PW6B95-D3(BJ)": 36.0, "PBE0-D3(BJ)": 31.9, "r²SCAN-D4": 34.3}, {"member": "Ir(Me-amd)(CO)2 + SiH2Cl2 → Ir(Me-amd)(SiH2Cl)Cl(CO)2 (Me-amd is N,N'-dimethylacetamidinate, C4H9N2)", "note": "Its own record has doubts.", "ωB97M-V": 66.6, "PW6B95-D3(BJ)": 66.6, "PBE0-D3(BJ)": 59.3, "r²SCAN-D4": 57.8}, {"member": "Ir(Me-amd)(CO)2 + SiH2Cl2 → IrH(Me-amd)(SiHCl2)(CO)2 (Me-amd is N,N'-dimethylacetamidinate, C4H9N2)", "note": "Its own record has doubts.", "ωB97M-V": 25.2, "PW6B95-D3(BJ)": 26.7, "PBE0-D3(BJ)": 16.6, "r²SCAN-D4": 18.3}, {"member": "Ir(Me-amd)(CO)2 + SiH4 → IrH(Me-amd)(SiH3)(CO)2 (Me-amd is N,N'-dimethylacetamidinate, C4H9N2)", "note": "Its own record has doubts.", "ωB97M-V": 41.2, "PW6B95-D3(BJ)": 46.2, "PBE0-D3(BJ)": 35.6, "r²SCAN-D4": 39.4}], "agreement": {"margin": 4.0, "all methods": {"on_each_member's_sign": {"agree": 12, "disagree": 0, "too_close_to_tell": 1}, "on_each_pair's_order": {"agree": 65, "disagree": 7, "too_close_to_tell": 6}}, "PW6B95-D3(BJ) against ωB97M-V": {"on_each_member's_sign": {"agree": 12, "disagree": 0, "too_close_to_tell": 1}, "on_each_pair's_order": {"agree": 68, "disagree": 3, "too_close_to_tell": 7}, "mean_difference": 2.51, "mean_absolute_difference_as_percent_of_the_mean_size": 6.2, "mean_absolute_difference_in_changes_between_members_as_percent_of_their_mean_size": 10.9}, "PBE0-D3(BJ) against ωB97M-V": {"on_each_member's_sign": {"agree": 12, "disagree": 0, "too_close_to_tell": 1}, "on_each_pair's_order": {"agree": 70, "disagree": 0, "too_close_to_tell": 8}, "mean_difference": -7.37, "mean_absolute_difference_as_percent_of_the_mean_size": 7.6, "mean_absolute_difference_in_changes_between_members_as_percent_of_their_mean_size": 6.8}, "r²SCAN-D4 against ωB97M-V": {"on_each_member's_sign": {"agree": 12, "disagree": 0, "too_close_to_tell": 1}, "on_each_pair's_order": {"agree": 68, "disagree": 3, "too_close_to_tell": 7}, "mean_difference": -17.5, "mean_absolute_difference_as_percent_of_the_mean_size": 18.1, "mean_absolute_difference_in_changes_between_members_as_percent_of_their_mean_size": 21.2}}}]}